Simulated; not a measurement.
{"property": "migration barrier, by several methods", "host": "Ge", "host_structure": "diamond-cubic", "defect": "interstitial Cl", "charge": 1, "unpaired_electrons": 0, "definition": "The highest point of the lowest path that was found on which the guest can travel without end in at least one direction, counted from the defect's lowest form (a form is a relaxed local minimum), at a fixed charge and spin. As for diffusion in equilibrium, the path needn't pass through that form, though a guest that starts there has to get out of it first. The guest may take a host atom's site while that atom stays beside it (within 3.3 Å for the lowest form, unless the path has a lower one, and about 4.7 Å on the way, or 0.3 Å more in the larger cell). It leaves out the energy to form the defect, and any trapping at others. That path is r²SCAN's, for travel in all three dimensions, to within about 0.05 eV. A rough first look in r²SCAN tried the charges +1 and −1, and set aside −1, for which it had no lowest form that held its carriers. This one was taken as the only one left. It needn't be the stable one at a given Fermi level.", "in_every_method": "The structures are r²SCAN's, in fixed supercells on the host's r²SCAN lattice, and the other methods' values are at those. A method shares the doubts of those that it builds on. There is no zero-point, thermal or spin–orbit term, and the two functionals have no added dispersion term. The values are for supercells with no spin polarisation, and a state with opposite moments on two parts of the defect can be lower. A charged cell has a uniform background, and no correction, which would nearly cancel in a barrier.", "check_against_measurements": "The measured barriers were of guests and vacancies, mostly in silicon, all under 2.1 eV, and none of a halogen. RPA+ and CCSD(T) came no nearer than r²SCAN. The search can miss a lower form or path, which no later method would mend, and a measured barrier can include trapping or be along a harder direction.", "methods": [{"method": "r²SCAN", "program": "dft", "how": "Plane-wave PAW DFT, on the host's r²SCAN lattice, with the supercell fixed and all atoms free. Forms were relaxed from many starts and joined by climbing-image elastic bands, in r²SCAN at 420 eV, in 64 sites with 2×2×2 k-points. The search then went on from its low forms and hops in 216 sites with one mean-value k-point. In all it took 38 relaxations and 59 bands in r²SCAN. r²SCAN's barrier is from single points on the deciding structures, at 520 eV with 2×2×2 k-points. Those runs were made earlier, and aren't among the times below.", "known_error": "It missed 20 measured barriers in covalent semiconductors by 0.11 eV on average (at worst 0.75 too low).", "barrier_eV": 1.77}, {"method": "HSE06", "program": "dft", "how": "r²SCAN's value, plus the change from r²SCAN to HSE06 in self-consistent single points, in 64 sites at 520 eV with 2×2×2 k-points.", "known_error": "It missed 20 measured barriers in covalent semiconductors by 0.14 eV on average (at worst 0.76 too low).", "barrier_eV": 1.89}, {"method": "RPA+ on r²SCAN's orbitals", "program": "dft", "how": "r²SCAN's value, plus the change from r²SCAN to exact exchange with random-phase correlation and a local short-range correction, evaluated once on r²SCAN's orbitals. That is for the whole cell of 64 sites at 500 eV, without the cores' correlation, at the one k-point (½, ½, 0).", "known_error": "It missed 19 measured barriers in covalent semiconductors by 0.11 eV on average (at worst 0.78 too low). Another k-point moved its change by up to 0.24 eV in a test with a small gap, and by 0.03 or less in four others.", "barrier_eV": 1.76, "each_run_with_its_scf": ["32.6 minutes on 32 vCPUs, with 26 GiB", "33.7 minutes on 32 vCPUs, with 26 GiB"]}, {"method": "RPA+ on HSE06's orbitals", "program": "dft", "how": "HSE06's value, plus the change from HSE06 to exact exchange with random-phase correlation and a local short-range correction, evaluated once on HSE06's orbitals. That is for the whole cell of 64 sites at 500 eV, without the cores' correlation, at the one k-point (½, ½, 0).", "known_error": "It missed 20 measured barriers in covalent semiconductors by 0.11 eV on average (at worst 0.77 too low). Other k-points moved its change by up to 0.05 eV in five hops in Si and Ge.", "doubts": ["Some of these results are doubtful; see the notes after them."], "barrier_eV": 1.8, "each_run_with_its_scf": ["41.3 minutes on 32 vCPUs, with 33 GiB", "45.9 minutes on 32 vCPUs, with 33 GiB"], "notes_on_the_results": {"doubts": ["The program warned of gap_may_close, as given below."]}}, {"method": "CCSD(T) embedded in RPA+", "program": "dft", "how": "The value in RPA+ on HSE06's orbitals, plus the change when coupled cluster with singles, doubles and perturbative triples replaces it for 88 electrons on and around 1 Cl and 5 Ge, in the same cell and at the same k-point. It keeps about 8 to 11 virtual natural orbitals for each occupied one, with an MP2 correction for more. The rest of the crystal stays in RPA+.", "known_error": "It missed 20 measured barriers in covalent semiconductors by 0.11 eV on average (at worst 0.73 too low). A larger region or more virtual orbitals moved it by up to 0.03 eV in five simple closed-shell hops.", "doubts": ["Some of these results are doubtful; see the notes after them."], "barrier_eV": 1.81, "each_run_with_its_scf_and_rpa": ["202.0 minutes on 60 vCPUs, with 55 GiB", "205.5 minutes on 60 vCPUs, with 55 GiB"], "notes_on_the_results": {"doubts": ["The program warned of embedding_orbital_count_uncertain and gap_may_close, as given below."]}}], "warnings_in_those_runs": {"gap_may_close": "In an SCF for embedding: The band gap may be spurious or overestimated because this calculation uses exact exchange with too few k-points.", "correlation_precision": "With these settings, the correlated method runs partly below double precision.", "embedding_orbital_count_uncertain": "The ccsd_t region doesn't have a well-defined number of occupied orbitals, so its energy can jump between runs."}, "structures": {"about": "r²SCAN's places in the smaller cell, in Å, of the atoms near the change, at the minimum and then at the saddle, where like atoms are paired by nearness. The saddle needn't lie beside the minimum, so the arrows needn't show a single hop, and an atom's periodic image may be nearer to the guest than the place that is shown. A star marks CCSD(T)'s region.", "unit_cell_ang": [[5.675, 0.0, 0.0], [0.0, 5.675, 0.0], [0.0, 0.0, 5.675]], "supercell_ang": [[0.0, -11.35, 0.0], [-11.35, 0.0, 0.0], [0.0, 0.0, -11.35]], "atoms": ["Cl* 0.00 0.00 0.00 → 0.41 0.13 -0.19", "Ge* 1.17 -1.85 0.53 → 0.26 -2.14 -0.35", "Ge* -1.24 0.48 -1.82 → -1.19 0.60 -1.80", "Ge* 2.16 -2.86 -1.42 → 2.25 -2.93 -1.44", "Ge* -0.73 -2.94 1.59 → -0.83 -2.93 1.64", "Ge* 2.35 -0.04 1.73 → 2.28 -0.04 1.67", "Ge -2.41 1.68 0.00 → -2.38 1.67 0.05", "Ge 0.65 1.56 -2.92 → 0.66 1.66 -2.98", "Ge -0.76 2.86 1.46 → -0.74 2.86 1.47"]}, "run_times": ["r²SCAN single point, in the DFT code, 2 runs (65 atoms): 28 to 29 s each on 16 vCPUs (AMD EPYC).", "HSE06 single point, in the DFT code, 2 runs (65 atoms): 177 to 179 s each on 16 vCPUs (AMD EPYC).", "RPA+ single point on r²SCAN's orbitals, in the DFT code, 2 runs (65 atoms): 1,957 to 2,022 s each on 32 vCPUs (AMD EPYC).", "RPA+ single point on HSE06's orbitals, in the DFT code, 2 runs (65 atoms): 2,482 to 2,753 s each on 32 vCPUs (AMD EPYC).", "CCSD(T) within RPA+ single point on HSE06's orbitals, in the DFT code, 2 runs (65 atoms): 12,123 to 12,333 s each on 60 vCPUs (Intel Xeon)."]}